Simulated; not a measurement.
{"material": "F-43m InP(100) on P6₃/mmc YCuO₂(11-20)", "family": "junctions of semiconductors and insulators", "design": {"substrate": "YCuO2", "film": "InP", "fit": 1}, "method": "One abrupt interface between two stoichiometric slabs in vacuum, at 0 K, with the film strained to the substrate. Indices are on the axes of each space group's standard setting. Each crystal was relaxed beforehand in r²SCAN+rVV10 in VASP. The learned potential PET-MAD ranked its faces and endings, and with D3 chose the arrangement, and but for magnetic metals and some other magnets set the film's thinning and inner displacements and each slab's far face, which DFT holds as they are. r²SCAN+rVV10 in our DFT code (PAW, 480 eV, dipole correction) relaxed up to 6 Å on each side of the interface, and the same atoms of each slab alone, for up to three pairs of endings. The values are those of the pair with the highest work of separation less the cost of its two cuts, which is the potential's less what the bare slabs gain in DFT. Band edges are those of the unstrained bulk crystals in HSE06, plus any spin–orbit shift from r²SCAN in VASP, lined up by the atoms' potentials in each slab's middle, and followed to the interface along any field there.", "check_against_measurements": {"summary": "The valence offsets were compared with published measurements on 103 pairs, whatever face was measured, and the conduction offsets on 40, many of them derived from measured gaps. They were 0.91 and 0.93 eV off (root mean square). Half of the valence offsets were within 0.38 eV, but 19 missed by over 1 eV, and the worst by 3.9 eV. Sorted afterwards, those with a face that is said to be made neutral by a partly filled plane, or with a warning of a field, did no better than predicting no change, and those with a gap of over 6 eV were about 1.2 eV off. The work and the dipole are unchecked. About a fifth of the library was added after this comparison: most of its magnets, ordered alloys and semimetals, every crystal of over 24 atoms, and those with Pr, Nd or a noble gas.", "properties": {"valence offset": {"bar": "missed, with a mean error in a change of 0.92 eV, against a bar of 0.35 and 1.76 for predicting no change", "least_change_taken_as_resolved": "0.95 eV"}, "conduction offset": {"bar": "missed, with a mean error in a change of 0.70 eV, against a bar of 0.35 and 1.42 for predicting no change", "least_change_taken_as_resolved": "0.95 eV"}}}, "known_limit": "Our DFT code often warns that a k-mesh, which is shifted off Γ, lacks the crystal's symmetry. For 107 bulk crystals with that warning, the HSE06 gaps were within 0.1 eV of VASP's. Its effect on the slabs is untested.", "warnings": ["Nothing tests how far the two crystals would react in time, or whether this interface could be grown. Other faces, endings or oxygen contents can give very different values."], "caution": "Some of these results are doubtful; see the notes after them.", "substrate": {"formula": "YCuO2", "space_group": "P6_3/mmc", "lattice_lengths_A": [3.519, 3.519, 11.347], "face": "(11-20)", "cells_in_the_ending": 1, "outer_planes_before_relaxing": "Y₂Cu₂O₄, Y₂Cu₂O₄ at 1.8 Å", "on_the_relaxed_bare_face": "each element's outermost atom lies at a depth of 0.0 Å for O, 0.1 Å for Y and 0.1 Å for Cu", "hse06_gap_eV": 3.93, "r2scan_rvv10_gap_without_spin_orbit_coupling_eV": 2.94, "spin_orbit_coupling_included": true, "bare_ionisation_energy_eV": 4.9, "bare_electron_affinity_eV": 0.97}, "film": {"formula": "InP", "space_group": "F-43m", "lattice_lengths_A": [5.886, 5.886, 5.886], "face": "(100)", "cells_in_the_ending": 2, "outer_planes_before_relaxing": "In, P₂ at 1.5 Å, In₂ at 2.9 Å", "on_the_relaxed_bare_face": "each element's outermost atom lies at a depth of 0.0 Å for In and 0.3 Å for P", "note": "The lattice lengths are the unstrained crystal's, and the bare levels the strained film's.", "hse06_gap_eV": 1.38, "r2scan_rvv10_gap_without_spin_orbit_coupling_eV": 1.06, "spin_orbit_coupling_included": true, "bare_ionisation_energy_eV": 5.14, "bare_electron_affinity_eV": 3.76}, "fit": "4 cells of InP(100) on 1 of YCuO₂(11-20), with [010] along [1-100], in 69.2 Å² and 152 atoms; the film is strained by +3.5% and −3.6% in the plane and +0.2% along its normal", "values": {"valence_offset_eV": 1.2, "conduction_offset_eV": -1.35, "work_of_separation_J_per_m2": 1.13, "shortest_distance_across_A": 2.17, "interface_dipole_eV": 1.44, "alignment": "straddling (type I), with the lower conduction edge in InP and the higher valence edge in InP"}, "standard_errors": {}, "definitions": {"valence_offset_eV": "The film's valence edge less the substrate's.", "conduction_offset_eV": "The film's conduction edge less the substrate's.", "work_of_separation_J_per_m2": "The energy to part the interface into two relaxed slabs, with the film still strained.", "shortest_distance_across_A": "The shortest distance between an atom of the substrate and one of the film.", "interface_dipole_eV": "How far joining raises the film's levels against the substrate's, from where a common vacuum level puts them."}, "search": ["the learned potential PET-MAD, with D3's dispersion, relaxed 32 placings of 2 pairs of endings, and has a work of separation of 1.18 J/m² for this one", "YCuO₂ ends, before relaxing and in one cell of its face, in Y₂Cu₂O₄, Y₂Cu₂O₄ at 1.8 Å", "InP(100) is made neutral by a partly filled outer plane, and ends, before relaxing and in 2 cells of its face, in In, P₂ at 1.5 Å, In₂ at 2.9 Å"], "other_endings": ["in the same DFT with InP ending in P, In₂ at 1.5 Å, P₂ at 2.9 Å, which ranks 0.50 J/m² behind: valence offset +0.90 eV, conduction offset −1.64 eV, dipole +1.62 eV and work of separation 0.96 J/m², with a bare ionisation energy of 5.62 eV for InP and In–O nearest across (its joined cell's furthest atom, of In, moved 1.04 Å; less sure, for a field in a slab, next to no gap in the joined cell, states deep in a bare slab's gap and a rearranged bare slab)"], "bonding": "shortest distance across 2.17 Å (In–O, the film's atom first); contacts within 1.17 times their covalent radii and 0.7 Å of both atoms' shortest: In–O 4.3 per nm² at 2.17–2.28 Å, P–Cu 1.4 per nm² at 2.54 Å, P–Y 4.3 per nm² at 2.96–3.40 Å", "structure": {"cell_A": [[6.095, 0.0, 0.0], [0.0, 11.347, 0.0], [0.0, 0.0, 56.0]], "symbols": "Y Y Cu Cu O O O O Y Y Cu Cu O O O O Y Y Cu Cu O O O O Y Y Cu Cu O O O O Y Y Cu Cu O O O O Y Y Cu Cu O O O O Y Y Cu Cu O O O O Y Y Cu Cu O O O O Y Y Cu Cu O O O O Y Y Cu Cu O O O O Y Y Cu Cu O O O O In P P In In P P In In P P In In P P In In P P In In P P In In P P In In P P In In P P In In P P In In P P In In P P In In P P In In P P In In P P In In P P In", "substrate_atoms": 88, "positions_from_the_learned_potential_A": [[6.09, 11.34, 7.58], [6.09, 5.68, 7.58], [4.25, 2.83, 7.62], [1.86, 8.5, 7.62], [4.21, 1.04, 7.51], [1.87, 10.29, 7.53], [1.88, 6.71, 7.52], [4.22, 4.62, 7.52], [3.05, 11.35, 9.08], [3.05, 5.67, 9.08], [0.94, 2.84, 9.22], [5.14, 8.51, 9.22], [0.99, 1.04, 9.18], [5.1, 10.31, 9.18], [5.1, 6.71, 9.18], [0.99, 4.64, 9.18], [6.09, 0.0, 10.97], [6.09, 5.67, 10.97], [4.07, 2.84, 10.91], [2.03, 8.51, 10.91], [4.06, 1.02, 10.93], [2.03, 10.32, 10.93], [2.03, 6.69, 10.93], [4.06, 4.65, 10.93], [3.05, 0.0, 12.69], [3.05, 5.67, 12.69], [1.02, 2.84, 12.69], [5.08, 8.51, 12.69], [1.02, 1.02, 12.69], [5.08, 10.32, 12.69], [5.08, 6.7, 12.69], [1.02, 4.65, 12.69], [6.09, 0.0, 14.45], [6.09, 5.67, 14.45], [4.06, 2.84, 14.45], [2.03, 8.51, 14.45], [4.06, 1.02, 14.45], [2.03, 10.32, 14.45], [2.03, 6.7, 14.45], [4.06, 4.65, 14.45], [3.05, 0.0, 16.21], [3.05, 5.67, 16.21], [1.02, 2.84, 16.21], [5.08, 8.51, 16.21], [1.02, 1.02, 16.21], [5.08, 10.32, 16.21], [5.08, 6.7, 16.21], [1.02, 4.65, 16.21], [6.09, 0.0, 17.97], [6.09, 5.67, 17.97], [4.06, 2.84, 17.97], [2.03, 8.51, 17.97], [4.06, 1.02, 17.97], [2.03, 10.32, 17.97], [2.03, 6.7, 17.97], [4.06, 4.65, 17.97], [3.05, 0.0, 19.73], [3.05, 5.67, 19.73], [1.02, 2.84, 19.73], [5.08, 8.51, 19.73], [1.02, 1.02, 19.73], [5.08, 10.32, 19.73], [5.08, 6.7, 19.73], [1.02, 4.65, 19.73], [6.09, 11.32, 21.47], [0.01, 5.7, 21.48], [4.1, 2.83, 21.46], [2.05, 8.5, 21.53], [4.08, 1.03, 21.46], [2.03, 10.32, 21.47], [2.06, 6.67, 21.54], [4.1, 4.64, 21.48], [3.02, 0.08, 23.24], [3.08, 5.55, 23.25], [0.88, 2.84, 23.3], [5.04, 8.47, 23.2], [0.89, 1.04, 23.33], [5.02, 10.29, 23.23], [5.08, 6.66, 23.28], [0.95, 4.64, 23.32], [6.08, 11.14, 24.93], [0.02, 5.72, 25.0], [4.22, 2.9, 25.2], [1.95, 8.45, 24.59], [4.08, 0.99, 25.01], [1.85, 10.21, 24.55], [2.01, 6.69, 24.86], [4.12, 4.78, 25.14], [6.03, 3.67, 48.49], [4.32, 11.01, 48.27], [1.65, 2.02, 48.27], [2.98, 3.68, 46.76], [6.04, 0.84, 46.68], [1.47, 10.75, 45.23], [4.5, 2.28, 45.23], [6.03, 3.68, 43.76], [2.98, 0.84, 43.76], [4.51, 10.77, 42.29], [1.46, 2.26, 42.29], [2.98, 3.68, 40.81], [6.03, 0.84, 40.81], [1.46, 10.77, 39.34], [4.51, 2.26, 39.34], [6.03, 3.68, 37.86], [2.98, 0.84, 37.86], [4.51, 10.77, 36.39], [1.46, 2.26, 36.39], [2.98, 3.68, 34.91], [6.03, 0.84, 34.91], [1.46, 10.77, 33.44], [4.51, 2.26, 33.44], [6.03, 3.68, 31.97], [2.98, 0.84, 31.97], [4.47, 10.72, 30.46], [1.48, 2.26, 30.57], [2.99, 3.68, 29.13], [6.03, 0.89, 29.12], [1.28, 10.71, 27.57], [4.74, 2.55, 27.65], [3.09, 0.88, 26.95], [6.03, 9.35, 48.49], [4.32, 5.34, 48.27], [1.65, 7.7, 48.27], [2.98, 9.36, 46.76], [6.04, 6.52, 46.68], [1.47, 5.08, 45.23], [4.5, 7.96, 45.23], [6.03, 9.35, 43.76], [2.98, 6.52, 43.76], [4.51, 5.1, 42.29], [1.46, 7.94, 42.29], [2.98, 9.35, 40.81], [6.03, 6.52, 40.81], [1.46, 5.1, 39.34], [4.51, 7.94, 39.34], [6.03, 9.35, 37.86], [2.98, 6.52, 37.86], [4.51, 5.1, 36.39], [1.46, 7.94, 36.39], [2.98, 9.35, 34.91], [6.03, 6.52, 34.91], [1.46, 5.1, 33.44], [4.51, 7.94, 33.44], [6.03, 9.35, 31.97], [2.98, 6.52, 31.97], [4.54, 5.17, 30.51], [1.48, 7.93, 30.45], [3.04, 9.23, 28.88], [6.06, 6.54, 28.95], [1.26, 4.79, 27.57], [4.73, 7.98, 27.23], [3.09, 6.17, 26.67]], "relaxed_positions_A": [[6.09, 11.34, 7.58], [6.09, 5.68, 7.58], [4.25, 2.83, 7.62], [1.86, 8.5, 7.62], [4.21, 1.04, 7.51], [1.87, 10.29, 7.53], [1.88, 6.71, 7.52], [4.22, 4.62, 7.52], [3.05, 11.35, 9.08], [3.05, 5.67, 9.08], [0.94, 2.84, 9.22], [5.14, 8.51, 9.22], [0.99, 1.04, 9.18], [5.1, 10.31, 9.18], [5.1, 6.71, 9.18], [0.99, 4.64, 9.18], [6.09, 0.0, 10.97], [6.09, 5.67, 10.97], [4.07, 2.84, 10.91], [2.03, 8.51, 10.91], [4.06, 1.02, 10.93], [2.03, 10.32, 10.93], [2.03, 6.69, 10.93], [4.06, 4.65, 10.93], [3.05, 0.0, 12.69], [3.05, 5.67, 12.69], [1.02, 2.84, 12.69], [5.08, 8.51, 12.69], [1.02, 1.02, 12.69], [5.08, 10.32, 12.69], [5.08, 6.7, 12.69], [1.02, 4.65, 12.69], [6.09, 0.0, 14.45], [6.09, 5.67, 14.45], [4.06, 2.84, 14.45], [2.03, 8.51, 14.45], [4.06, 1.02, 14.45], [2.03, 10.32, 14.45], [2.03, 6.7, 14.45], [4.06, 4.65, 14.45], [3.05, 0.0, 16.21], [3.05, 5.67, 16.21], [1.02, 2.84, 16.21], [5.08, 8.51, 16.21], [1.02, 1.02, 16.21], [5.08, 10.32, 16.21], [5.08, 6.7, 16.21], [1.02, 4.65, 16.21], [6.09, 0.0, 17.97], [6.09, 5.67, 17.97], [4.06, 2.84, 17.97], [2.03, 8.51, 17.97], [4.06, 1.02, 17.97], [2.03, 10.32, 17.97], [2.03, 6.7, 17.97], [4.06, 4.65, 17.97], [3.05, 0.0, 19.73], [3.05, 5.67, 19.73], [1.02, 2.84, 19.73], [5.08, 8.51, 19.73], [1.02, 1.02, 19.73], [5.08, 10.32, 19.73], [5.08, 6.7, 19.73], [1.02, 4.65, 19.73], [6.1, 11.31, 21.47], [0.01, 5.72, 21.49], [4.13, 2.84, 21.44], [2.06, 8.5, 21.56], [4.09, 1.04, 21.44], [2.04, 10.32, 21.46], [2.07, 6.67, 21.54], [4.11, 4.63, 21.46], [3.02, 0.11, 23.23], [3.07, 5.51, 23.27], [0.83, 2.86, 23.32], [5.01, 8.48, 23.2], [0.88, 1.06, 23.32], [5.01, 10.29, 23.21], [5.05, 6.68, 23.27], [0.93, 4.66, 23.33], [6.08, 11.15, 24.92], [0.01, 5.78, 25.01], [4.25, 2.9, 25.21], [1.95, 8.46, 24.59], [4.08, 0.99, 25.0], [1.85, 10.22, 24.51], [2.03, 6.69, 24.86], [4.13, 4.77, 25.14], [6.03, 3.65, 48.5], [4.33, 10.99, 48.29], [1.66, 2.0, 48.29], [2.99, 3.66, 46.77], [6.04, 0.82, 46.69], [1.47, 10.73, 45.24], [4.51, 2.26, 45.24], [6.04, 3.66, 43.78], [2.99, 0.82, 43.78], [4.51, 10.75, 42.3], [1.47, 2.24, 42.3], [2.99, 3.66, 40.83], [6.04, 0.82, 40.83], [1.47, 10.75, 39.35], [4.51, 2.24, 39.35], [6.04, 3.66, 37.88], [2.99, 0.82, 37.88], [4.51, 10.75, 36.4], [1.47, 2.24, 36.4], [2.99, 3.66, 34.93], [6.04, 0.82, 34.93], [1.47, 10.75, 33.46], [4.51, 2.24, 33.46], [6.04, 3.66, 31.98], [2.99, 0.82, 31.98], [4.46, 10.69, 30.47], [1.48, 2.24, 30.58], [3.01, 3.66, 29.14], [6.05, 0.84, 29.15], [1.27, 10.69, 27.54], [4.76, 2.52, 27.67], [3.08, 0.88, 26.96], [6.03, 9.32, 48.5], [4.33, 5.32, 48.29], [1.66, 7.67, 48.29], [2.99, 9.34, 46.77], [6.04, 6.5, 46.69], [1.47, 5.06, 45.24], [4.51, 7.93, 45.24], [6.04, 9.33, 43.78], [2.99, 6.49, 43.78], [4.51, 5.08, 42.3], [1.47, 7.91, 42.3], [2.99, 9.33, 40.83], [6.04, 6.49, 40.83], [1.47, 5.08, 39.35], [4.51, 7.91, 39.35], [6.04, 9.33, 37.88], [2.99, 6.49, 37.88], [4.51, 5.08, 36.4], [1.47, 7.91, 36.4], [2.99, 9.33, 34.93], [6.04, 6.49, 34.93], [1.47, 5.08, 33.46], [4.51, 7.91, 33.46], [6.04, 9.33, 31.98], [2.99, 6.49, 31.98], [4.54, 5.14, 30.52], [1.48, 7.91, 30.45], [3.04, 9.21, 28.88], [6.07, 6.49, 28.95], [1.25, 4.73, 27.54], [4.71, 7.94, 27.24], [3.1, 6.12, 26.66]], "largest_force_eV_per_A": 0.045}, "notes_on_the_results": {"warnings": ["InP's bare levels, and so the dipole, are those of its partly filled plane, and may be far from a real surface's. So may the line-up, where the crystals hardly bond."]}, "run_times": ["structure search with the learned potential PET-MAD and D3 (152 atoms): 440 s on 16 vCPUs (AMD EPYC).", "r²SCAN+rVV10 potentials and edges of a bulk crystal in our DFT code, 2 runs (2 to 8 atoms): 6 to 13 s each on 16 vCPUs (AMD EPYC, Intel Xeon).", "HSE06 band edges of a bulk crystal in our DFT code, 2 runs (2 to 8 atoms): 12 to 19 s each on 16 vCPUs (AMD EPYC, Intel Xeon).", "r²SCAN+rVV10 relaxation of a slab in our DFT code, 5 runs (64 to 152 atoms): 87 to 633 s each on 16 vCPUs (AMD EPYC, Intel Xeon).", "r²SCAN+rVV10 single point of a slab in our DFT code, 5 runs (64 to 152 atoms): 27 to 190 s each on 16 vCPUs (AMD EPYC)."]}